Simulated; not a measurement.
{"formula": "Ta7Mn6", "space_group": "R-3m", "property": "altermagnetism and spin splitting", "method": {"name": "r²SCAN", "program": "dft", "known_error": "Its classing of a given order agreed with a second analysis for all 137 antiferromagnets in our tests, so it is as sure as the calculated order and structure."}, "notes": ["The values leave out spin–orbit coupling.", "The remaining notes are on the crystal's structure and ground state.", "r²SCAN can give a metal moments that are too large, or that the real one lacks, and can choose the wrong order."], "caution": "The crystal's structure or ground state is in some doubt; see the notes after the results.", "structure": {"cell": {"a": 4.998, "c": 27.702}, "sites": [["Ta", "3a", 0, 0, 0], ["Ta", "6c", 0, 0, 0.1632], ["Ta", "6c", 0, 0, 0.3522], ["Ta", "6c", 0, 0, 0.4535], ["Mn", "18h", 0.1626, 0.8374, 0.7438]], "relaxed_in": "r²SCAN", "starting_structure": "a guess, made by putting other elements into another crystal's structure, and relaxing or resizing it with learned potentials"}, "values": {"is_altermagnet": false, "largest_spin_moment_within_a_sphere_μB": 2.55, "best_other_order_less_best_altermagnet_meV_per_magnetic_atom": -58}, "ground_state": {"method": "r²SCAN", "program": "dft", "energy_above_hull_meV_per_atom": 47, "magnetic_order": "antiferromagnetic"}, "notes_on_the_results": {"notes": ["In the calculated order, spins are opposed in 2/3 of the Mn–Mn pairs at 2.44 Å and in none at 2.56 Å. The real crystal's pattern can be another.", "It isn't an altermagnet, since a translation takes one spin's atoms to the other's, which makes the two spins' bands the same at every k-point. Of the orders that were searched, the best altermagnet lies 58 meV per Mn higher. That compares the best order of each sort on the structure and k-points of the search's rougher runs, and so leaves out what each gains by relaxing.", "The remaining notes are on the crystal's structure and ground state.", "In its magnetic order, a distortion strains the crystal by up to 0.8% and shifts atoms by up to 0.04 Å, which is averaged out in the structure that is given."]}}